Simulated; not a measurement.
{"reaction": "Si(CH2CH3)3(CH3) + Zn(C2H5)2 → Si(CH2CH3)4 + Zn(C2H5)(CH3)", "what": "Exchange of ligands in the gas: CH3 on Si changes places with C2H5 on the Zn of Zn(C2H5)2.", "about": "One reaction of two uncharged molecules in the gas. The first is a precursor for atomic layer or chemical vapour deposition, a fragment of one or the product of its earlier exchanges, and the other a co-reactant, etchant, by-product or radical that it may meet. Such reactions run where doses overlap, and are only analogues of those on a surface. The reaction was listed by rule, so the same pair may react faster in another way, and its molecules may never have been made. Each is taken as a monomer, though some, such as BH3 and many of Al's, dimerise. Formulas show which atoms are joined, and no multiple bonds.", "method": {"program": "PySCF 2.15.1, in Gaussian basis sets with density fitting. Elements beyond Kr have scalar-relativistic core potentials, and lighter ones no relativity.", "search": "The learned potential OrbMol-v2 searched each molecule's shapes, conformers and spins. It sought the path from random guesses with the bonds half made, and by drawing the free molecules together, and followed each saddle down on both sides. Isomers of one complex are taken to interconvert freely.", "structures": "The lowest few forms of each molecule and the lowest path's saddles were relaxed in ωB97X-D3(BJ), in def2-TZVP with def2-SVP on C and H. So were that path's intermediates, and the reactants' complex and the deepest one where the potential binds them by over 34 kJ/mol, in one whole spin. That functional also gave the harmonic vibrations (by finite differences), the dipoles, the Mayer bond orders and the Hirshfeld charges, whose free atoms are spherical, spin-restricted Hartree–Fock ones.", "energies": "Single points on those structures in def2-TZVPD, with no counterpoise correction. ωB97M-V is the main method, and each molecule has the spin that is lowest in it. Open shells are unrestricted, and so is a singlet saddle, pair's complex or molecule with a partly filled d shell, where ωB97X-D3(BJ) finds that lower. Those states were tested for stability only in that functional, from which the others start. The d⁰ molecules of Cr, Ru and Os were tested too, unless a doubt says otherwise, but are taken as open shells only where all four functionals prefer that by 8 kJ/mol or more, since exact exchange favours it. Other singlet molecules are restricted and untested. r²SCAN has no exact exchange, and usually puts barriers too low. Spin–orbit coupling is left out, but for the levels of free O, OH and halogen atoms, which are from separate first-order PBE0 runs in our DFT code.", "thermal_terms": "Ideal gases at 1 bar, of rigid rotors with unscaled harmonic vibrations, each in one conformer. The entropy of modes under about 100 cm⁻¹ is damped by Grimme's formula. All the methods share these terms.", "rates": "Transition-state theory from the free reactants over each saddle, with Eckart's tunnelling. That is in series with their meeting, as hard spheres 5 Å across, and with the products' parting, by detailed balance with such a meeting (or for a single product, with its falling apart at kT/h). They're forward rates, in the limit of high pressure, with any complex in a steady state. An error of 10 kJ/mol changes one eightfold at 300 °C. The shared entropies' error can be tenfold too, and isn't in the spread."}, "known_errors": ["Against measurements on small molecules, ωB97M-V missed three of our five marks. Its reaction enthalpies are off by 7 kJ/mol on average (8%) in 27 cases with no transition metal, which passed, and by 20 (24%) in 14 with one, which missed. Its 16 rates of abstraction are off threefold on average, which passed. Its 12 other rates are off twentyfold, and their changes between like cases by 106%, which missed. The worst are its only two of transition metals: Ti(NMe2)4 with NH3 is ten million times too slow, for no known reason, and Fe(CO)4 with H2, which changes spin, 20,000 times too fast. Its 20 activation energies are off by 7 kJ/mol (42%), which missed. In that order CCSD(T), which lacks that Ti case, is off by 6%, 16%, elevenfold, eightfold and 21%. Four more cases have no calculated rate. Nearly all the rates are of silanes and germanes, and none is of Mo, W, Ru, Rh or Ir, nor of an exchange between centres, a silylation, an addition to an oxo or a transfer of O.", "In 47 random cases with a rate, most of them small, a separate search from other random starts gave one over ten times higher in 1 (2%), by 300,000 times, and over ten times lower in 2.", "DFT refines only the potential's lowest saddle for a stage, unless that fails. "], "molecules": {"Si(CH2CH3)3(CH3)": {"spin": "singlet", "reacting_bonds": ["Si–C 1.88 Å, order 1.16"], "charges_e": ["Si +0.37"], "dipole_D": 0.06, "symmetry_number": 1}, "Zn(C2H5)2": {"spin": "singlet", "reacting_bonds": ["Zn–C 1.96 Å, order 0.97"], "charges_e": ["Zn +0.48"], "dipole_D": 0.13, "symmetry_number": 2}, "Si(CH2CH3)4": {"spin": "singlet", "reacting_bonds": ["Si–C 1.88 Å, order 1.09"], "charges_e": ["Si +0.37"], "dipole_D": 0.0, "symmetry_number": 4}, "Zn(C2H5)(CH3)": {"spin": "singlet", "reacting_bonds": ["Zn–C 1.94 Å, order 1.01"], "charges_e": ["Zn +0.48"], "dipole_D": 0.09, "symmetry_number": 1}}, "reaction_enthalpy_at_298_K_kJ_mol": {"ωB97M-V": -11.3, "PW6B95-D3(BJ)": -9.7, "PBE0-D3(BJ)": -10.0, "r²SCAN-D4": -8.9, "range": "2.4 kJ/mol, 24% of their mean size", "signs": "agree"}, "of_which_zero_point_kJ_mol": -0.7, "reaction_entropy_at_298_K_J_mol_K": -9.0, "ωB97M-V_reaction_free_energy_at_1_bar_kJ_mol": {"100 °C": -7.8, "200 °C": -6.7, "300 °C": -5.5, "400 °C": -4.3}, "paths": [{"whole_spin": "singlet", "tries": 224, "path": "The lowest found. A lower one may exist.", "stages": [{"saddle_between": "the reactants' complex and the products' complex, by descents on the potential, whose saddle is like this one", "imaginary_mode_cm-1": "242i", "enthalpy_over_the_free_reactants_at_298_K_kJ_mol": {"ωB97M-V": 201.3, "PW6B95-D3(BJ)": 193.6, "PBE0-D3(BJ)": 198.4, "r²SCAN-D4": 190.0, "range": "11.3 kJ/mol, 6% of their mean size", "signs": "agree"}, "of_which_zero_point_kJ_mol": 7.0, "entropy_at_298_K_J_mol_K": -224.6, "parting": ["Si–C 2.36 Å, order 0.40", "Zn–C 2.12 Å, order 0.49"], "forming": ["Si–C 2.37 Å, order 0.44", "Zn–C 2.09 Å, order 0.67"], "other_bonds_between_the_two": ["Si–Zn 2.48 Å, order 0.27"], "charge_on_the_first_reactants_atoms_e": -0.06, "structure_Å": "C 0.00 0.00 0.00; H -0.08 -0.95 0.55; H -0.69 -0.07 -0.86; H 1.02 0.06 -0.41; C -0.32 1.20 0.89; H 0.38 1.23 1.74; H -1.32 1.09 1.33; Si -0.19 2.87 0.01; C -1.09 4.21 1.73; H -2.12 4.41 2.09; H -0.78 3.31 2.28; H -0.45 5.04 2.04; C 0.24 2.73 -1.84; H 1.21 2.22 -1.92; H -0.48 2.09 -2.37; C 0.32 4.10 -2.53; H 0.61 4.01 -3.59; H 1.05 4.76 -2.05; H -0.65 4.62 -2.51; C 1.43 3.68 0.63; H 1.44 4.75 0.36; H 1.43 3.66 1.73; C 2.72 3.00 0.13; H 3.60 3.37 0.67; H 2.68 1.91 0.27; H 2.89 3.19 -0.94; Zn -1.92 4.64 -0.14; C -2.69 6.25 -0.96; H -3.30 6.78 -0.21; H -1.88 6.94 -1.23; C -3.55 5.93 -2.20; H -2.95 5.44 -2.99; H -3.99 6.84 -2.65; H -4.38 5.25 -1.96; C -2.42 2.67 -0.77; H -2.71 2.99 -1.79; H -2.04 1.66 -0.89; C -3.65 2.63 0.16; H -3.38 2.27 1.16; H -4.13 3.62 0.29; H -4.44 1.97 -0.23"}]}], "rates": {"°C": [100, 200, 300, 400], "log10_rate_constant_cm3_per_molecule_and_s": {"ωB97M-V": [-46.3, -40.1, -36.1, -33.2], "PW6B95-D3(BJ)": [-45.2, -39.3, -35.3, -32.6], "PBE0-D3(BJ)": [-45.9, -39.8, -35.8, -32.9], "r²SCAN-D4": [-44.7, -38.9, -35.0, -32.3], "range": [1.6, 1.2, 1.1, 0.9]}, "ωB97M-V_log10_chance_per_collision": [-36.7, -30.6, -26.6, -23.7], "ωB97M-V_limited_at_300_°C_by": "a saddle", "ωB97M-V_tunnelling_factor_at_the_highest_saddle": [1.0, 1.0, 1.0, 1.0]}, "run_times": ["search over shapes, conformers and spins, with the learned potential OrbMol-v2, 2 runs (26 to 29 atoms): 68 to 132 s each on 16 vCPUs (AMD EPYC).", "ωB97X-D3(BJ) relaxations and vibrations, and single points in four functionals, in PySCF, 3 runs (15 to 29 atoms): 303 to 1,969 s each on 8 vCPUs (AMD EPYC, Intel Xeon).", "search over shapes, conformers and spins, with the learned potential OrbMol-v2, 2 runs (12 to 15 atoms): 16 to 30 s each on 4 vCPUs (AMD EPYC, Intel Xeon).", "ωB97X-D3(BJ) relaxations and vibrations, and single points in four functionals, in PySCF (12 atoms): 303 s on 4 vCPUs (Intel Xeon).", "search for a reaction's path, with the learned potential OrbMol-v2, 2 runs (41 atoms): 1,658 to 2,591 s each on 16 vCPUs (AMD EPYC, Intel Xeon).", "ωB97X-D3(BJ) saddle search and vibrations, and single points in four functionals, in PySCF (41 atoms): 6,202 s on 16 vCPUs (AMD EPYC)."]}